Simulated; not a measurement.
{"material": "Pmc2₁ AlGaN₂(010) [wurtzite (10-10)] on Ia-3 Sc₂O₃(100)", "family": "junctions of semiconductors and insulators", "design": {"substrate": "Sc2O3", "film": "AlGaN2", "fit": 1}, "method": "One abrupt interface between two stoichiometric slabs in vacuum, at 0 K, with the film strained to the substrate. Indices are on the axes of each space group's standard setting. Each crystal was relaxed beforehand in r²SCAN+rVV10 in VASP. The learned potential PET-MAD ranked its faces and endings, and with D3 chose the arrangement, and but for magnetic metals and some other magnets set the film's thinning and inner displacements and each slab's far face, which DFT holds as they are. r²SCAN+rVV10 in our DFT code (PAW, 480 eV, dipole correction) relaxed up to 6 Å on each side of the interface, and the same atoms of each slab alone, for up to three pairs of endings. The values are those of the pair with the highest work of separation less the cost of its two cuts, which is the potential's less what the bare slabs gain in DFT. Band edges are those of the unstrained bulk crystals in HSE06, plus any spin–orbit shift from r²SCAN in VASP, lined up by the atoms' potentials in each slab's middle, and followed to the interface along any field there.", "check_against_measurements": {"summary": "The valence offsets were compared with published measurements on 103 pairs, whatever face was measured, and the conduction offsets on 40, many of them derived from measured gaps. They were 0.91 and 0.93 eV off (root mean square). Half of the valence offsets were within 0.38 eV, but 19 missed by over 1 eV, and the worst by 3.9 eV. Sorted afterwards, those with a face that is said to be made neutral by a partly filled plane, or with a warning of a field, did no better than predicting no change, and those with a gap of over 6 eV were about 1.2 eV off. The work and the dipole are unchecked. About a fifth of the library was added after this comparison: most of its magnets, ordered alloys and semimetals, every crystal of over 24 atoms, and those with Pr, Nd or a noble gas.", "properties": {"valence offset": {"bar": "missed, with a mean error in a change of 0.92 eV, against a bar of 0.35 and 1.76 for predicting no change", "least_change_taken_as_resolved": "0.95 eV"}, "conduction offset": {"bar": "missed, with a mean error in a change of 0.70 eV, against a bar of 0.35 and 1.42 for predicting no change", "least_change_taken_as_resolved": "0.95 eV"}}}, "warnings": ["Under this face, AlGaN₂'s ordered cell has planes with unlike shares of Ga and Al, where a random alloy's are alike. So its bare levels and the values belong to this ordering and ending, and needn't be the alloy's.", "Only those faces of Sc₂O₃ that have small cells were tried, so it may have one of lower energy.", "AlGaN₂ is a small ordered cell, which stands for a crystal whose mixed atoms are usually disordered. Its gap and band edges may differ from a random one's by a few tenths of an eV.", "Nothing tests how far the two crystals would react in time, or whether this interface could be grown. Other faces, endings or oxygen contents can give very different values."], "caution": "Some of these results are doubtful; see the notes after them.", "substrate": {"formula": "Sc2O3", "space_group": "Ia-3", "lattice_lengths_A": [9.841, 9.841, 9.841], "face": "(100)", "cells_in_the_ending": 1, "outer_planes_before_relaxing": "O, Sc₂ at 1.2 Å, Sc₂ at 1.5 Å, O₇ at 2.3 Å (the cut goes through a plane of O₈, and leaves it partly filled, with O)", "on_the_relaxed_bare_face": "each element's outermost atom lies at a depth of 0.0 Å for O and 1.2 Å for Sc", "hse06_gap_eV": 5.69, "r2scan_rvv10_gap_without_spin_orbit_coupling_eV": 4.42, "spin_orbit_coupling_included": false, "bare_ionisation_energy_eV": 6.22, "bare_electron_affinity_eV": 0.53}, "film": {"formula": "AlGaN2", "space_group": "Pmc2_1", "lattice_lengths_A": [3.141, 5.435, 5.088], "face": "(010)", "cells_in_the_ending": 1, "outer_planes_before_relaxing": "GaN, AlN at 0.9 Å, AlN at 2.7 Å", "on_the_relaxed_bare_face": "each element's outermost atom lies at a depth of 0.0 Å for N, 0.2 Å for Ga and 0.7 Å for Al", "note": "The lattice lengths are the unstrained crystal's, and the bare levels the strained film's.", "hse06_gap_eV": 4.39, "r2scan_rvv10_gap_without_spin_orbit_coupling_eV": 3.55, "spin_orbit_coupling_included": true, "bare_ionisation_energy_eV": 6.75, "bare_electron_affinity_eV": 2.36}, "fit": "6 cells of AlGaN₂(010) on 1 of Sc₂O₃(100), with [100] along [001], in 96.9 Å² and 352 atoms; the film is strained by +4.4% and −3.3% in the plane and −0.5% along its normal", "values": {"valence_offset_eV": 1.03, "conduction_offset_eV": -0.26, "work_of_separation_J_per_m2": 1.4, "shortest_distance_across_A": 1.9, "interface_dipole_eV": 1.56, "alignment": "straddling (type I), with the lower conduction edge in AlGaN₂ and the higher valence edge in AlGaN₂"}, "standard_errors": {}, "definitions": {"valence_offset_eV": "The film's valence edge less the substrate's.", "conduction_offset_eV": "The film's conduction edge less the substrate's.", "work_of_separation_J_per_m2": "The energy to part the interface into two relaxed slabs, with the film still strained.", "shortest_distance_across_A": "The shortest distance between an atom of the substrate and one of the film.", "interface_dipole_eV": "How far joining raises the film's levels against the substrate's, from where a common vacuum level puts them."}, "search": ["the learned potential PET-MAD, with D3's dispersion, relaxed 48 placings of 2 pairs of endings, and has a work of separation of 1.46 J/m² for this one", "Sc₂O₃ ends, before relaxing and in one cell of its face, in O, Sc₂ at 1.2 Å, Sc₂ at 1.5 Å, O₇ at 2.3 Å (the cut goes through a plane of O₈, and leaves it partly filled, with O)", "AlGaN₂ ends, before relaxing and in one cell of its face, in GaN, AlN at 0.9 Å, AlN at 2.7 Å", "AlGaN₂'s indices are on its ordered cell's axes, and its (010) is the (10-10) face of its parent wurtzite"], "other_endings": ["in the same DFT with Sc₂O₃ ending in O₂, Sc₂ at 1.2 Å, Sc₂ at 1.5 Å, O₆ at 2.3 Å (the cut goes through a plane of O₈, and leaves it partly filled, with O₂), which ranks 0.24 J/m² behind: valence offset +1.17 eV, conduction offset −0.12 eV, dipole +0.02 eV and work of separation 1.05 J/m², with a bare ionisation energy of 7.90 eV for Sc₂O₃ and Ga–O nearest across (its joined cell's furthest atom, of O, moved 1.13 Å)"], "bonding": "shortest distance across 1.90 Å (Ga–O, the film's atom first); contacts within 1.17 times their covalent radii and 0.7 Å of both atoms' shortest: Ga–O 5.2 per nm² at 1.90–2.10 Å, N–Sc 6.2 per nm² at 2.11–2.55 Å, Al–Sc 1.0 per nm² at 2.66 Å", "structure": {"cell_A": [[9.841, 0.0, 0.0], [0.0, 9.841, 0.0], [0.0, 0.0, 56.0]], "symbols": "O Sc Sc Sc Sc O O O O O O O O O O O Sc Sc Sc Sc Sc Sc Sc Sc O O O O O O O O O O O O Sc Sc Sc Sc Sc Sc Sc Sc O O O O O O O O O O O O Sc Sc Sc Sc Sc Sc Sc Sc O O O O O O O O O O O O Sc Sc Sc Sc Sc Sc Sc Sc O O O O O O O O O O O O Sc Sc Sc Sc Sc Sc Sc Sc O O O O O O O O O O O O Sc Sc Sc Sc Sc Sc Sc Sc O O O O O O O O O O O O Sc Sc Sc Sc Sc Sc Sc Sc O O O O O O O O O O O Sc Sc Sc Sc O Ga N Al N N Al N Ga Ga N Al N N Al N Ga Ga N Al N N Al N Ga Ga N Al N N Al N Ga Ga N Al N N Al N Ga Ga N Al N N Al N Ga Ga N Al N N Al N Ga Ga N Al N N Al N Ga Ga N Al N N Al N Ga Ga N Al N N Al N Ga Ga N Al N N Al N Ga Ga N Al N N Al N Ga Ga N Al N N Al N Ga Ga N Al N N Al N Ga Ga N Al N N Al N Ga Ga N Al N N Al N Ga Ga N Al N N Al N Ga Ga N Al N N Al N Ga Ga N Al N N Al N Ga Ga N Al N N Al N Ga Ga N Al N N Al N Ga Ga N Al N N Al N Ga Ga N Al N N Al N Ga Ga N Al N N Al N Ga", "substrate_atoms": 160, "positions_from_the_learned_potential_A": [[8.39, 6.14, 7.17], [4.57, 7.18, 8.36], [9.37, 7.32, 8.33], [2.41, 0.12, 8.69], [7.64, 4.93, 8.55], [1.34, 8.16, 8.88], [8.88, 3.5, 9.24], [6.15, 6.56, 9.15], [3.66, 1.53, 9.18], [3.5, 5.94, 9.27], [8.45, 8.69, 9.33], [6.58, 0.97, 9.37], [6.22, 3.91, 9.63], [1.18, 1.06, 9.79], [8.75, 6.11, 9.83], [3.91, 8.7, 9.39], [7.35, 7.49, 10.63], [7.42, 2.4, 10.34], [2.57, 2.32, 10.67], [2.43, 7.29, 10.56], [5.1, 0.45, 10.38], [9.69, 4.53, 10.73], [9.76, 9.53, 10.62], [5.03, 5.15, 10.57], [8.8, 1.18, 11.55], [3.89, 3.72, 11.51], [5.93, 8.7, 11.51], [1.1, 6.07, 11.48], [3.43, 1.04, 11.88], [1.53, 8.73, 11.79], [6.45, 6.02, 11.87], [8.31, 3.84, 11.93], [3.75, 6.43, 11.94], [6.11, 1.56, 11.94], [8.65, 8.36, 12.03], [1.2, 3.4, 11.84], [2.49, 4.91, 12.66], [7.33, 0.06, 12.68], [9.48, 2.44, 13.03], [0.35, 7.39, 13.03], [5.26, 7.39, 13.01], [4.62, 2.43, 13.03], [7.37, 4.92, 13.39], [2.47, 9.83, 13.36], [6.09, 3.4, 14.08], [3.75, 8.32, 14.08], [1.17, 1.52, 14.08], [8.67, 6.44, 14.08], [6.44, 8.78, 14.19], [8.32, 1.07, 14.19], [3.4, 3.85, 14.19], [1.52, 5.99, 14.19], [1.07, 8.67, 14.54], [5.99, 6.09, 14.54], [3.85, 1.17, 14.54], [8.78, 3.75, 14.54], [2.46, 2.46, 15.48], [2.46, 7.38, 15.48], [7.38, 7.38, 15.48], [7.38, 2.46, 15.48], [0.0, 5.27, 15.48], [4.92, 9.49, 15.48], [4.92, 4.57, 15.48], [0.0, 0.35, 15.48], [3.85, 6.09, 16.41], [8.78, 8.67, 16.41], [1.07, 3.75, 16.41], [5.99, 1.17, 16.41], [8.32, 5.99, 16.77], [6.44, 3.85, 16.77], [1.52, 1.07, 16.77], [3.4, 8.78, 16.77], [8.67, 1.52, 16.87], [1.17, 6.44, 16.87], [3.75, 3.4, 16.87], [6.09, 8.32, 16.87], [7.38, 0.0, 17.58], [2.46, 4.92, 17.58], [4.57, 7.38, 17.94], [5.27, 2.46, 17.94], [0.35, 2.46, 17.94], [9.49, 7.38, 17.94], [2.46, 0.0, 18.29], [7.38, 4.92, 18.29], [1.17, 8.32, 19.0], [8.67, 3.4, 19.0], [6.09, 6.44, 19.0], [3.75, 1.52, 19.0], [1.52, 3.85, 19.11], [3.4, 5.99, 19.11], [8.32, 8.78, 19.11], [6.44, 1.07, 19.11], [5.99, 3.75, 19.46], [1.07, 1.17, 19.46], [8.78, 6.09, 19.46], [3.85, 8.67, 19.46], [7.38, 7.38, 20.4], [7.38, 2.46, 20.4], [2.46, 2.46, 20.4], [2.46, 7.38, 20.4], [4.92, 0.35, 20.4], [0.0, 4.57, 20.4], [0.0, 9.49, 20.4], [4.92, 5.27, 20.4], [8.78, 1.17, 21.33], [3.85, 3.75, 21.33], [5.99, 8.67, 21.33], [1.07, 6.09, 21.33], [3.4, 1.07, 21.69], [1.52, 8.78, 21.69], [6.44, 5.99, 21.69], [8.32, 3.85, 21.69], [3.75, 6.44, 21.79], [6.09, 1.52, 21.79], [8.67, 8.32, 21.79], [1.17, 3.4, 21.79], [2.48, 4.91, 22.48], [7.36, 0.0, 22.5], [9.48, 2.47, 22.82], [0.36, 7.37, 22.83], [5.25, 7.35, 22.91], [4.59, 2.43, 22.85], [7.35, 4.94, 23.24], [2.5, 9.77, 23.17], [6.08, 3.41, 24.01], [3.75, 8.27, 24.04], [1.18, 1.42, 23.7], [8.65, 6.46, 24.05], [6.41, 8.74, 24.12], [8.26, 1.11, 23.97], [3.46, 3.81, 23.96], [1.55, 6.02, 23.92], [1.07, 8.62, 24.29], [6.01, 6.08, 24.44], [3.94, 1.06, 24.35], [8.69, 3.78, 24.36], [2.47, 2.37, 25.13], [2.38, 7.44, 25.49], [7.37, 7.5, 25.35], [7.39, 2.51, 25.3], [0.17, 5.23, 25.1], [4.78, 9.35, 25.47], [4.84, 4.57, 25.34], [9.82, 0.25, 25.1], [3.65, 5.95, 25.98], [8.72, 8.76, 26.13], [1.15, 3.67, 25.76], [6.01, 1.04, 26.19], [6.44, 3.61, 27.09], [1.56, 0.87, 26.24], [3.45, 8.66, 26.9], [8.69, 1.62, 26.55], [1.02, 6.36, 26.54], [3.74, 3.25, 26.64], [6.35, 8.22, 27.06], [7.48, 0.13, 27.28], [2.34, 4.99, 27.16], [5.07, 2.14, 27.59], [0.57, 1.95, 27.43], [1.41, 3.53, 28.17], [6.63, 6.39, 48.65], [6.62, 8.19, 48.83], [4.98, 8.7, 48.11], [4.99, 0.73, 48.02], [4.99, 8.13, 46.25], [4.99, 6.25, 46.19], [6.62, 0.8, 45.41], [6.63, 8.69, 45.37], [6.63, 6.24, 43.53], [6.63, 8.19, 43.48], [4.99, 8.71, 42.65], [4.98, 0.74, 42.63], [4.98, 8.12, 40.86], [4.99, 6.25, 40.84], [6.63, 0.81, 40.0], [6.63, 8.7, 39.96], [6.63, 6.24, 38.12], [6.63, 8.19, 38.07], [4.99, 8.71, 37.24], [4.98, 0.74, 37.22], [4.98, 8.12, 35.45], [4.99, 6.25, 35.43], [6.63, 0.81, 34.6], [6.63, 8.7, 34.55], [6.6, 6.24, 32.71], [6.6, 8.19, 32.63], [4.97, 8.67, 31.75], [5.01, 0.71, 31.85], [4.85, 8.09, 29.91], [4.83, 6.17, 29.97], [6.61, 0.93, 29.03], [6.48, 7.88, 28.92], [6.63, 1.47, 48.65], [6.62, 3.27, 48.83], [4.98, 3.77, 48.11], [4.99, 5.65, 48.02], [4.99, 3.21, 46.25], [4.99, 1.33, 46.19], [6.62, 5.72, 45.41], [6.63, 3.77, 45.37], [6.63, 1.32, 43.53], [6.63, 3.27, 43.48], [4.99, 3.79, 42.65], [4.98, 5.66, 42.63], [4.98, 3.2, 40.86], [4.99, 1.33, 40.84], [6.63, 5.73, 40.0], [6.63, 3.78, 39.96], [6.63, 1.32, 38.12], [6.63, 3.27, 38.07], [4.99, 3.79, 37.24], [4.98, 5.66, 37.22], [4.98, 3.2, 35.45], [4.99, 1.33, 35.43], [6.63, 5.73, 34.6], [6.63, 3.78, 34.55], [6.64, 1.31, 32.73], [6.63, 3.25, 32.66], [5.03, 3.78, 31.81], [4.96, 5.65, 31.8], [5.05, 3.2, 29.92], [5.07, 1.24, 30.09], [6.6, 5.91, 29.26], [6.73, 4.04, 28.95], [3.34, 6.39, 48.65], [3.34, 8.19, 48.83], [1.7, 8.7, 48.11], [1.7, 0.73, 48.02], [1.71, 8.13, 46.25], [1.7, 6.25, 46.19], [3.34, 0.8, 45.41], [3.35, 8.69, 45.37], [3.35, 6.24, 43.53], [3.35, 8.19, 43.48], [1.71, 8.71, 42.65], [1.7, 0.74, 42.63], [1.7, 8.12, 40.86], [1.71, 6.25, 40.84], [3.35, 0.81, 40.0], [3.34, 8.7, 39.96], [3.35, 6.24, 38.12], [3.35, 8.19, 38.07], [1.71, 8.71, 37.24], [1.7, 0.74, 37.22], [1.7, 8.12, 35.45], [1.71, 6.25, 35.43], [3.35, 0.81, 34.6], [3.34, 8.7, 34.55], [3.37, 6.25, 32.74], [3.37, 8.18, 32.67], [1.74, 8.66, 31.83], [1.73, 0.66, 31.88], [1.79, 8.19, 29.93], [1.72, 6.3, 30.03], [3.45, 0.96, 29.15], [3.39, 8.89, 28.8], [3.34, 1.47, 48.65], [3.34, 3.27, 48.83], [1.7, 3.77, 48.11], [1.7, 5.65, 48.02], [1.71, 3.21, 46.25], [1.7, 1.33, 46.19], [3.34, 5.72, 45.41], [3.35, 3.77, 45.37], [3.35, 1.32, 43.53], [3.35, 3.27, 43.48], [1.71, 3.79, 42.65], [1.7, 5.66, 42.63], [1.7, 3.2, 40.86], [1.71, 1.33, 40.84], [3.35, 5.73, 40.0], [3.34, 3.78, 39.96], [3.35, 1.32, 38.12], [3.35, 3.27, 38.07], [1.71, 3.79, 37.24], [1.7, 5.66, 37.22], [1.7, 3.2, 35.45], [1.71, 1.33, 35.43], [3.35, 5.73, 34.6], [3.34, 3.78, 34.55], [3.36, 1.3, 32.73], [3.41, 3.26, 32.71], [1.72, 3.84, 32.08], [1.73, 5.71, 31.88], [1.7, 3.06, 30.48], [1.8, 1.25, 30.11], [3.23, 5.56, 29.18], [3.19, 3.7, 29.55], [0.06, 6.39, 48.65], [0.06, 8.19, 48.83], [8.27, 8.7, 48.11], [8.27, 0.73, 48.02], [8.27, 8.13, 46.25], [8.27, 6.25, 46.19], [0.06, 0.8, 45.41], [0.07, 8.69, 45.37], [0.07, 6.24, 43.53], [0.07, 8.19, 43.48], [8.27, 8.71, 42.65], [8.26, 0.74, 42.63], [8.26, 8.12, 40.86], [8.27, 6.25, 40.84], [0.07, 0.81, 40.0], [0.06, 8.7, 39.96], [0.07, 6.24, 38.12], [0.07, 8.19, 38.07], [8.27, 8.71, 37.24], [8.26, 0.74, 37.22], [8.26, 8.12, 35.45], [8.27, 6.25, 35.43], [0.07, 0.81, 34.6], [0.06, 8.7, 34.55], [0.04, 6.26, 32.72], [0.04, 8.2, 32.62], [8.21, 8.73, 31.79], [8.26, 0.77, 31.77], [8.22, 8.14, 29.93], [8.3, 6.24, 30.07], [0.09, 0.81, 29.21], [0.08, 8.77, 29.38], [0.06, 1.47, 48.65], [0.06, 3.27, 48.83], [8.27, 3.77, 48.11], [8.27, 5.65, 48.02], [8.27, 3.21, 46.25], [8.27, 1.33, 46.19], [0.06, 5.72, 45.41], [0.07, 3.77, 45.37], [0.07, 1.32, 43.53], [0.07, 3.27, 43.48], [8.27, 3.79, 42.65], [8.26, 5.66, 42.63], [8.26, 3.2, 40.86], [8.27, 1.33, 40.84], [0.07, 5.73, 40.0], [0.06, 3.78, 39.96], [0.07, 1.32, 38.12], [0.07, 3.27, 38.07], [8.27, 3.79, 37.24], [8.26, 5.66, 37.22], [8.26, 3.2, 35.45], [8.27, 1.33, 35.43], [0.07, 5.73, 34.6], [0.06, 3.78, 34.55], [0.07, 1.31, 32.7], [0.02, 3.27, 32.71], [8.24, 3.8, 31.84], [8.24, 5.67, 31.87], [8.26, 3.27, 29.97], [8.21, 1.38, 29.96], [0.09, 5.78, 29.44], [0.21, 3.95, 29.58]], "relaxed_positions_A": [[8.39, 6.14, 7.17], [4.57, 7.18, 8.36], [9.37, 7.32, 8.33], [2.41, 0.12, 8.69], [7.64, 4.93, 8.55], [1.34, 8.16, 8.88], [8.88, 3.5, 9.24], [6.15, 6.56, 9.15], [3.66, 1.53, 9.18], [3.5, 5.94, 9.27], [8.45, 8.69, 9.33], [6.58, 0.97, 9.37], [6.22, 3.91, 9.63], [1.18, 1.06, 9.79], [8.75, 6.11, 9.83], [3.91, 8.7, 9.39], [7.35, 7.49, 10.63], [7.42, 2.4, 10.34], [2.57, 2.32, 10.67], [2.43, 7.29, 10.56], [5.1, 0.45, 10.38], [9.69, 4.53, 10.73], [9.76, 9.53, 10.62], [5.03, 5.15, 10.57], [8.8, 1.18, 11.55], [3.89, 3.72, 11.51], [5.93, 8.7, 11.51], [1.1, 6.07, 11.48], [3.43, 1.04, 11.88], [1.53, 8.73, 11.79], [6.45, 6.02, 11.87], [8.31, 3.84, 11.93], [3.75, 6.43, 11.94], [6.11, 1.56, 11.94], [8.65, 8.36, 12.03], [1.2, 3.4, 11.84], [2.49, 4.91, 12.66], [7.33, 0.06, 12.68], [9.48, 2.44, 13.03], [0.35, 7.39, 13.03], [5.26, 7.39, 13.01], [4.62, 2.43, 13.03], [7.37, 4.92, 13.39], [2.47, 9.83, 13.36], [6.09, 3.4, 14.08], [3.75, 8.32, 14.08], [1.17, 1.52, 14.08], [8.67, 6.44, 14.08], [6.44, 8.78, 14.19], [8.32, 1.07, 14.19], [3.4, 3.85, 14.19], [1.52, 5.99, 14.19], [1.07, 8.67, 14.54], [5.99, 6.09, 14.54], [3.85, 1.17, 14.54], [8.78, 3.75, 14.54], [2.46, 2.46, 15.48], [2.46, 7.38, 15.48], [7.38, 7.38, 15.48], [7.38, 2.46, 15.48], [0.0, 5.27, 15.48], [4.92, 9.49, 15.48], [4.92, 4.57, 15.48], [0.0, 0.35, 15.48], [3.85, 6.09, 16.41], [8.78, 8.67, 16.41], [1.07, 3.75, 16.41], [5.99, 1.17, 16.41], [8.32, 5.99, 16.77], [6.44, 3.85, 16.77], [1.52, 1.07, 16.77], [3.4, 8.78, 16.77], [8.67, 1.52, 16.87], [1.17, 6.44, 16.87], [3.75, 3.4, 16.87], [6.09, 8.32, 16.87], [7.38, 0.0, 17.58], [2.46, 4.92, 17.58], [4.57, 7.38, 17.94], [5.27, 2.46, 17.94], [0.35, 2.46, 17.94], [9.49, 7.38, 17.94], [2.46, 0.0, 18.29], [7.38, 4.92, 18.29], [1.17, 8.32, 19.0], [8.67, 3.4, 19.0], [6.09, 6.44, 19.0], [3.75, 1.52, 19.0], [1.52, 3.85, 19.11], [3.4, 5.99, 19.11], [8.32, 8.78, 19.11], [6.44, 1.07, 19.11], [5.99, 3.75, 19.46], [1.07, 1.17, 19.46], [8.78, 6.09, 19.46], [3.85, 8.67, 19.46], [7.38, 7.38, 20.4], [7.38, 2.46, 20.4], [2.46, 2.46, 20.4], [2.46, 7.38, 20.4], [4.92, 0.35, 20.4], [0.0, 4.57, 20.4], [0.0, 9.49, 20.4], [4.92, 5.27, 20.4], [8.78, 1.17, 21.33], [3.85, 3.75, 21.33], [5.99, 8.67, 21.33], [1.07, 6.09, 21.33], [3.4, 1.07, 21.69], [1.52, 8.78, 21.69], [6.44, 5.99, 21.69], [8.32, 3.85, 21.69], [3.75, 6.44, 21.79], [6.09, 1.52, 21.79], [8.67, 8.32, 21.79], [1.17, 3.4, 21.79], [2.48, 4.91, 22.49], [7.36, 0.0, 22.5], [9.48, 2.47, 22.83], [0.36, 7.38, 22.84], [5.25, 7.35, 22.91], [4.59, 2.44, 22.86], [7.36, 4.94, 23.24], [2.5, 9.78, 23.18], [6.07, 3.42, 24.0], [3.75, 8.28, 24.04], [1.18, 1.44, 23.71], [8.65, 6.46, 24.05], [6.41, 8.75, 24.11], [8.25, 1.12, 23.97], [3.45, 3.82, 23.97], [1.55, 6.01, 23.93], [1.07, 8.63, 24.29], [6.02, 6.09, 24.44], [3.93, 1.08, 24.35], [8.69, 3.78, 24.36], [2.47, 2.38, 25.14], [2.39, 7.46, 25.5], [7.38, 7.51, 25.34], [7.39, 2.49, 25.29], [0.17, 5.24, 25.12], [4.8, 9.36, 25.46], [4.85, 4.57, 25.36], [9.83, 0.26, 25.11], [3.64, 5.95, 25.99], [8.72, 8.77, 26.13], [1.12, 3.67, 25.83], [6.01, 1.04, 26.19], [6.42, 3.61, 27.1], [1.56, 0.88, 26.26], [3.47, 8.68, 26.91], [8.69, 1.62, 26.55], [1.03, 6.38, 26.54], [3.75, 3.25, 26.63], [6.35, 8.23, 27.07], [7.48, 0.13, 27.29], [2.33, 5.0, 27.17], [5.06, 2.14, 27.6], [0.57, 2.0, 27.41], [1.54, 3.48, 28.23], [6.63, 6.39, 48.66], [6.63, 8.19, 48.84], [4.99, 8.69, 48.12], [4.99, 0.72, 48.04], [4.99, 8.12, 46.27], [4.99, 6.25, 46.2], [6.63, 0.8, 45.42], [6.63, 8.68, 45.38], [6.63, 6.24, 43.54], [6.63, 8.18, 43.49], [4.99, 8.7, 42.66], [4.98, 0.74, 42.64], [4.98, 8.12, 40.87], [4.99, 6.24, 40.85], [6.63, 0.8, 40.02], [6.63, 8.7, 39.97], [6.63, 6.24, 38.14], [6.63, 8.18, 38.09], [4.99, 8.7, 37.26], [4.98, 0.74, 37.23], [4.98, 8.12, 35.47], [4.99, 6.24, 35.44], [6.63, 0.8, 34.61], [6.63, 8.7, 34.57], [6.6, 6.24, 32.72], [6.61, 8.18, 32.64], [4.97, 8.67, 31.76], [5.01, 0.71, 31.86], [4.85, 8.07, 29.93], [4.82, 6.16, 29.99], [6.61, 0.91, 29.05], [6.49, 7.88, 28.93], [6.63, 1.47, 48.66], [6.63, 3.27, 48.84], [4.99, 3.77, 48.12], [4.99, 5.64, 48.04], [4.99, 3.2, 46.27], [4.99, 1.33, 46.2], [6.63, 5.72, 45.42], [6.63, 3.76, 45.38], [6.63, 1.32, 43.54], [6.63, 3.26, 43.49], [4.99, 3.78, 42.66], [4.98, 5.66, 42.64], [4.98, 3.2, 40.87], [4.99, 1.32, 40.85], [6.63, 5.72, 40.02], [6.63, 3.78, 39.97], [6.63, 1.32, 38.14], [6.63, 3.26, 38.09], [4.99, 3.78, 37.26], [4.98, 5.66, 37.23], [4.98, 3.2, 35.47], [4.99, 1.32, 35.44], [6.63, 5.72, 34.61], [6.63, 3.78, 34.57], [6.64, 1.31, 32.74], [6.62, 3.25, 32.67], [5.02, 3.77, 31.82], [4.96, 5.64, 31.81], [5.04, 3.19, 29.92], [5.07, 1.23, 30.1], [6.6, 5.9, 29.29], [6.71, 4.02, 28.98], [3.35, 6.39, 48.66], [3.35, 8.19, 48.84], [1.71, 8.69, 48.12], [1.71, 0.72, 48.04], [1.71, 8.12, 46.27], [1.71, 6.25, 46.2], [3.35, 0.8, 45.42], [3.35, 8.68, 45.38], [3.35, 6.24, 43.54], [3.35, 8.18, 43.49], [1.71, 8.7, 42.66], [1.7, 0.74, 42.64], [1.7, 8.12, 40.87], [1.71, 6.24, 40.85], [3.35, 0.8, 40.02], [3.35, 8.7, 39.97], [3.35, 6.24, 38.14], [3.35, 8.18, 38.09], [1.71, 8.7, 37.26], [1.7, 0.74, 37.23], [1.7, 8.12, 35.47], [1.71, 6.24, 35.44], [3.35, 0.8, 34.61], [3.35, 8.7, 34.57], [3.37, 6.24, 32.75], [3.37, 8.17, 32.68], [1.74, 8.65, 31.84], [1.73, 0.65, 31.9], [1.79, 8.19, 29.94], [1.72, 6.29, 30.04], [3.45, 0.95, 29.17], [3.39, 8.88, 28.81], [3.35, 1.47, 48.66], [3.35, 3.27, 48.84], [1.71, 3.77, 48.12], [1.71, 5.64, 48.04], [1.71, 3.2, 46.27], [1.71, 1.33, 46.2], [3.35, 5.72, 45.42], [3.35, 3.76, 45.38], [3.35, 1.32, 43.54], [3.35, 3.26, 43.49], [1.71, 3.78, 42.66], [1.7, 5.66, 42.64], [1.7, 3.2, 40.87], [1.71, 1.32, 40.85], [3.35, 5.72, 40.02], [3.35, 3.78, 39.97], [3.35, 1.32, 38.14], [3.35, 3.26, 38.09], [1.71, 3.78, 37.26], [1.7, 5.66, 37.23], [1.7, 3.2, 35.47], [1.71, 1.32, 35.44], [3.35, 5.72, 34.61], [3.35, 3.78, 34.57], [3.35, 1.3, 32.74], [3.41, 3.25, 32.73], [1.72, 3.84, 32.11], [1.72, 5.71, 31.9], [1.69, 3.04, 30.53], [1.79, 1.24, 30.12], [3.23, 5.55, 29.2], [3.16, 3.68, 29.54], [0.07, 6.39, 48.66], [0.06, 8.19, 48.84], [8.27, 8.69, 48.12], [8.27, 0.72, 48.04], [8.27, 8.12, 46.27], [8.27, 6.25, 46.2], [0.06, 0.8, 45.42], [0.07, 8.68, 45.38], [0.07, 6.24, 43.54], [0.07, 8.18, 43.49], [8.27, 8.7, 42.66], [8.26, 0.74, 42.64], [8.26, 8.12, 40.87], [8.27, 6.24, 40.85], [0.07, 0.8, 40.02], [0.07, 8.7, 39.97], [0.07, 6.24, 38.14], [0.07, 8.18, 38.09], [8.27, 8.7, 37.26], [8.26, 0.74, 37.23], [8.26, 8.12, 35.47], [8.27, 6.24, 35.44], [0.07, 0.8, 34.61], [0.07, 8.7, 34.57], [0.04, 6.26, 32.73], [0.04, 8.2, 32.63], [8.22, 8.72, 31.79], [8.26, 0.76, 31.78], [8.23, 8.13, 29.94], [8.32, 6.23, 30.07], [0.09, 0.81, 29.2], [0.08, 8.77, 29.35], [0.07, 1.47, 48.66], [0.06, 3.27, 48.84], [8.27, 3.77, 48.12], [8.27, 5.64, 48.04], [8.27, 3.2, 46.27], [8.27, 1.33, 46.2], [0.06, 5.72, 45.42], [0.07, 3.76, 45.38], [0.07, 1.32, 43.54], [0.07, 3.26, 43.49], [8.27, 3.78, 42.66], [8.26, 5.66, 42.64], [8.26, 3.2, 40.87], [8.27, 1.32, 40.85], [0.07, 5.72, 40.02], [0.07, 3.78, 39.97], [0.07, 1.32, 38.14], [0.07, 3.26, 38.09], [8.27, 3.78, 37.26], [8.26, 5.66, 37.23], [8.26, 3.2, 35.47], [8.27, 1.32, 35.44], [0.07, 5.72, 34.61], [0.07, 3.78, 34.57], [0.08, 1.3, 32.71], [0.02, 3.26, 32.73], [8.24, 3.79, 31.85], [8.24, 5.66, 31.87], [8.27, 3.26, 29.98], [8.21, 1.37, 29.97], [0.1, 5.75, 29.41], [0.24, 3.93, 29.6]], "largest_force_eV_per_A": 0.023}, "notes_on_the_results": {"warnings": ["Sc₂O₃'s bare levels, and so the dipole, are those of its partly filled plane, and may be far from a real surface's. So may the line-up, where the crystals hardly bond."]}, "run_times": ["structure search with the learned potential PET-MAD and D3 (352 atoms): 1,262 s on 16 vCPUs (AMD EPYC).", "r²SCAN+rVV10 potentials and edges of a bulk crystal in our DFT code, 2 runs (8 to 40 atoms): 5 to 10 s each on 16 vCPUs (AMD EPYC, Intel Xeon).", "HSE06 band edges of a bulk crystal in our DFT code (40 atoms): 41 s on 60 vCPUs (AMD EPYC).", "HSE06 band edges of a bulk crystal in our DFT code (8 atoms): 7 s on 16 vCPUs (AMD EPYC).", "r²SCAN+rVV10 relaxation of a slab in our DFT code, 5 runs (160 to 352 atoms): 71 to 904 s each on 16 vCPUs (AMD EPYC).", "r²SCAN+rVV10 single point of a slab in our DFT code, 5 runs (160 to 352 atoms): 58 to 272 s each on 16 vCPUs (AMD EPYC, Intel Xeon)."]}